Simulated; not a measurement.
{"formula": "TiV2S4", "space_group": "C2/m", "property": "Bader charges", "method": {"name": "r²SCAN, with Bader's analysis of the density", "program": "our DFT code", "known_error": "In our tests on over 100 crystals, our DFT code's and VASP's mean charges of an element differed by 0.01 e in the median, and by about 0.3 e at most, in perchlorates, where our DFT code's match a calculation with all the electrons."}, "notes": ["Sites are numbered by element in the order of the structure's list, and are given only where an element's atoms differ by 0.05 e or more.", "A Bader charge is not an oxidation state: in a salt it's usually smaller, and in an alloy it also counts how the atoms share the space.", "Our own script averages the atoms' charges, and gives any maximum of the density on a bond between two like atoms of a non-metal or metalloid to those atoms.", "Electrons between the atoms, as in an electride, count as an atom's unless the density has a maximum there.", "The remaining notes are on the crystal's structure and ground state.", "Without a U, r²SCAN can turn an insulating sulfide or selenide with moments into a metal, as r²SCAN did GaV₄S₈ in our tests, though most such metals had no gap in HSE06 either.", "r²SCAN can give a metal moments that are too large, or that the real one lacks, and can choose the wrong order."], "structure": {"cell": {"a": 12.833, "b": 3.506, "c": 6.031, "beta": 118.18}, "sites": [["Ti", "2a", 0, 0, 0], ["V", "4i", 0.2577, 0, 0.2804], ["S", "4i", 0.1204, 0, 0.4514], ["S", "4i", 0.3702, 0, 0.0314]], "relaxed_in": "r²SCAN", "starting_structure": "a guess, made by putting other elements into another crystal's structure, and relaxing or resizing it with learned potentials"}, "values": {"mean_charges_e": {"Ti": 1.74, "V": 1.39, "S": -1.13}, "charges_of_unlike_sites_e": {"S1": -1.09, "S2": -1.17}, "mean_basin_volumes_Å3": {"Ti": 9.2, "V": 10.0, "S": 22.6}}, "ground_state": {"method": "r²SCAN", "program": "our DFT code", "energy_above_hull_meV_per_atom": 33, "magnetic_order": "antiferromagnetic"}, "run_times": {"this_property": ["Our DFT code, r²SCAN single point with Bader charges (7 atoms, 768 k-points, spin-polarised): 57 s on 16 vCPUs (AMD EPYC)."]}}